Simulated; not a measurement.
{"series": "Paramagnetic Sb on a cation's site, where that cation's formal charge and the defect's charge add to +2, with S = 1/2", "what_changes": "the host or the site, and with them perhaps the atom that holds the spin", "about": "These values are gathered from the members' own records, and the series may have further members that aren't given here. A pair of members is compared in the methods that have both. The methods disagree on it if two put it in opposite orders, each by more than any stated margin, and it's otherwise too close to tell if one is within that margin. Signs are counted likewise. A percentage is null where the mean size is within the margin. Agreement between methods doesn't show that they're right.", "quantities": [{"quantity": "the isotropic hyperfine coupling of ¹²¹Sb, in MHz", "methods_and_checks": ["These are calculated by DFT in VASP, in HSE06, a dielectric-dependent PBE0, r²SCAN and PBEsol, all at HSE06's static structure, with no spin–orbit coupling. Even in the hybrids, a small isotropic part can be off by tens of per cent or more for that reason, as each record's tests on radicals show. Each cell has one k-point. For the same spin density a coupling goes as 1/S. Against measured couplings, HSE06's median error in size was 7% for nuclei other than transition-metal guests' own, which passed our check, and 39% for those, which missed it: d³ and d⁵ ions were too small, and the d⁷ and d⁸ ions of Co, Ni and Cu too large."], "members": [{"member": "Sb_Al(-1) in α-Al₂O₃", "HSE06": -422.0, "DD-PBE0": -475.0, "r²SCAN": -829.0}, {"member": "Sb_Ga(-1) in zinc-blende GaP", "HSE06": 2579.0, "DD-PBE0": 2288.0, "r²SCAN": 2336.0, "PBEsol": 2013.0}, {"member": "Sb_Hf(-2) in Hf₀.₅Zr₀.₅O₂ in hafnia's polar orthorhombic form, with Hf and Zr in alternate (001) planes", "note": "a small coupling of Zr is rough; the PAW file's error in its metal's a is large; never the lowest charge; perhaps not the lowest state", "HSE06": 315.0, "DD-PBE0": 313.0, "r²SCAN": 302.0, "PBEsol": 256.0}, {"member": "Sb_Hf(-2) in hafnon, HfSiO₄", "note": "never the lowest charge", "HSE06": -754.0, "DD-PBE0": -754.0, "r²SCAN": -1170.0}, {"member": "Sb_La(-1) in hexagonal La₂O₃", "note": "never the lowest charge", "HSE06": 230.0, "DD-PBE0": 229.0, "r²SCAN": 116.0}]}, {"quantity": "the net spin in the space that is nearer to the guest than to any other atom, in electrons", "methods_and_checks": ["These are calculated by DFT in VASP, in HSE06, a dielectric-dependent PBE0, r²SCAN and PBEsol, all at HSE06's static structure, with no spin–orbit coupling. Even in the hybrids, a small isotropic part can be off by tens of per cent or more for that reason, as each record's tests on radicals show. Each cell has one k-point. For the same spin density a coupling goes as 1/S. Against measured couplings, HSE06's median error in size was 7% for nuclei other than transition-metal guests' own, which passed our check, and 39% for those, which missed it: d³ and d⁵ ions were too small, and the d⁷ and d⁸ ions of Co, Ni and Cu too large."], "members": [{"member": "Sb_Al(-1) in α-Al₂O₃", "HSE06": 0.537, "DD-PBE0": 0.543, "r²SCAN": 0.536, "PBEsol": 0.501}, {"member": "Sb_Ga(-1) in zinc-blende GaP", "HSE06": 0.337, "DD-PBE0": 0.313, "r²SCAN": 0.326, "PBEsol": 0.263}, {"member": "Sb_Hf(-2) in Hf₀.₅Zr₀.₅O₂ in hafnia's polar orthorhombic form, with Hf and Zr in alternate (001) planes", "note": "a small coupling of Zr is rough; the PAW file's error in its metal's a is large; never the lowest charge; perhaps not the lowest state", "HSE06": 0.056, "DD-PBE0": 0.056, "r²SCAN": 0.056, "PBEsol": 0.056}, {"member": "Sb_Hf(-2) in hafnon, HfSiO₄", "note": "never the lowest charge", "HSE06": 0.476, "DD-PBE0": 0.48, "r²SCAN": 0.453, "PBEsol": 0.39}, {"member": "Sb_La(-1) in hexagonal La₂O₃", "note": "never the lowest charge", "HSE06": 0.471, "DD-PBE0": 0.466, "r²SCAN": 0.453, "PBEsol": 0.413}], "agreement": {"margin": 0.02, "all methods": {"on_each_member's_sign": {"agree": 5, "disagree": 0}, "on_each_pair's_order": {"agree": 9, "disagree": 0, "too_close_to_tell": 1}}, "DD-PBE0 against HSE06": {"on_each_member's_sign": {"agree": 5, "disagree": 0}, "on_each_pair's_order": {"agree": 9, "disagree": 0, "too_close_to_tell": 1}, "mean_difference": -0.0038, "mean_absolute_difference_as_percent_of_the_mean_size": 2.1, "mean_absolute_difference_in_changes_between_members_as_percent_of_their_mean_size": 6.3}, "r²SCAN against HSE06": {"on_each_member's_sign": {"agree": 5, "disagree": 0}, "on_each_pair's_order": {"agree": 9, "disagree": 0, "too_close_to_tell": 1}, "mean_difference": -0.0106, "mean_absolute_difference_as_percent_of_the_mean_size": 2.8, "mean_absolute_difference_in_changes_between_members_as_percent_of_their_mean_size": 5.7}, "PBEsol against HSE06": {"on_each_member's_sign": {"agree": 5, "disagree": 0}, "on_each_pair's_order": {"agree": 9, "disagree": 0, "too_close_to_tell": 1}, "mean_difference": -0.0508, "mean_absolute_difference_as_percent_of_the_mean_size": 13.5, "mean_absolute_difference_in_changes_between_members_as_percent_of_their_mean_size": 19.1}}}]}